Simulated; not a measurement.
{"reaction": "Rh(EtCp)(CO)2 + Cl → Rh(cyclo[C(CHCH3)CHCHCHCH])(CO)2 + HCl", "what": "Abstraction in the gas: Cl takes H from C.", "abbreviations": {"EtCp": "ethylcyclopentadienyl, C7H9"}, "about": "One reaction of two uncharged molecules in the gas. The first is a precursor for atomic layer or chemical vapour deposition, a fragment of one or the product of its earlier exchanges, and the other a co-reactant, etchant, by-product or radical that it may meet. Such reactions run where doses overlap, and are only analogues of those on a surface. The reaction was listed by rule, so the same pair may react faster in another way, and its molecules may never have been made. Each is taken as a monomer, though some, such as BH3 and many of Al's, dimerise. Formulas show which atoms are joined, and no multiple bonds.", "method": {"program": "PySCF 2.15.1, in Gaussian basis sets with density fitting. Elements beyond Kr have scalar-relativistic core potentials, and lighter ones no relativity.", "search": "The learned potential OrbMol-v2 searched each molecule's shapes, conformers and spins. It sought the path from random guesses with the bonds half made, and by drawing the free molecules together, and followed each saddle down on both sides. Isomers of one complex are taken to interconvert freely.", "structures": "The lowest few forms of each molecule and the lowest path's saddles were relaxed in ωB97X-D3(BJ), in def2-TZVP with def2-SVP on C and H. So were that path's intermediates, and the reactants' complex and the deepest one where the potential binds them by over 34 kJ/mol, in one whole spin. That functional also gave the harmonic vibrations (by finite differences), the dipoles, the Mayer bond orders and the Hirshfeld charges, whose free atoms are spherical, spin-restricted Hartree–Fock ones.", "energies": "Single points on those structures in def2-TZVPD, with no counterpoise correction. ωB97M-V is the main method, and each molecule has the spin that is lowest in it. Open shells are unrestricted, and so is a singlet saddle, pair's complex or molecule with a partly filled d shell, where ωB97X-D3(BJ) finds that lower. Those states were tested for stability only in that functional, from which the others start. The d⁰ molecules of Cr, Ru and Os were tested too, unless a doubt says otherwise, but are taken as open shells only where all four functionals prefer that by 8 kJ/mol or more, since exact exchange favours it. Other singlet molecules are restricted and untested. r²SCAN has no exact exchange, and usually puts barriers too low. Spin–orbit coupling is left out, but for the levels of free O, OH and halogen atoms, which are from separate first-order PBE0 runs in our DFT code.", "thermal_terms": "Ideal gases at 1 bar, of rigid rotors with unscaled harmonic vibrations, each in one conformer. The entropy of modes under about 100 cm⁻¹ is damped by Grimme's formula. All the methods share these terms.", "rates": "Transition-state theory from the free reactants over each saddle, with Eckart's tunnelling. That is in series with their meeting, as hard spheres 5 Å across, and with the products' parting, by detailed balance with such a meeting (or for a single product, with its falling apart at kT/h). They're forward rates, in the limit of high pressure, with any complex in a steady state. An error of 10 kJ/mol changes one eightfold at 300 °C. The shared entropies' error can be tenfold too, and isn't in the spread."}, "known_errors": ["Against measurements on small molecules, ωB97M-V missed three of our five marks. Its reaction enthalpies are off by 7 kJ/mol on average (8%) in 27 cases with no transition metal, which passed, and by 20 (24%) in 14 with one, which missed. Its 16 rates of abstraction are off threefold on average, which passed. Its 12 other rates are off twentyfold, and their changes between like cases by 106%, which missed. The worst are its only two of transition metals: Ti(NMe2)4 with NH3 is ten million times too slow, for no known reason, and Fe(CO)4 with H2, which changes spin, 20,000 times too fast. Its 20 activation energies are off by 7 kJ/mol (42%), which missed. In that order CCSD(T), which lacks that Ti case, is off by 6%, 16%, elevenfold, eightfold and 21%. Four more cases have no calculated rate. Nearly all the rates are of silanes and germanes, and none is of Mo, W, Ru, Rh or Ir, nor of an exchange between centres, a silylation, an addition to an oxo or a transfer of O.", "In 47 random cases with a rate, most of them small, a separate search from other random starts gave one over ten times higher in 1 (2%), by 300,000 times, and over ten times lower in 2.", "DFT refines only the potential's lowest saddle for a stage, unless that fails. "], "molecules": {"Rh(EtCp)(CO)2": {"spin": "singlet", "reacting_bonds": ["C–H 1.10 Å, order 0.94"], "charges_e": ["Rh +0.21", "C -0.07"], "dipole_D": 2.66, "symmetry_number": 1}, "Cl": {"spin": "doublet", "dipole_D": 0.0, "symmetry_number": 1}, "Rh(cyclo[C(CHCH3)CHCHCHCH])(CO)2": {"spin": "doublet", "charges_e": ["Rh +0.21"], "dipole_D": 2.26, "symmetry_number": 1}, "HCl": {"spin": "singlet", "reacting_bonds": ["Cl–H 1.28 Å, order 0.99"], "charges_e": ["Cl -0.13"], "dipole_D": 1.26, "symmetry_number": 1}}, "reaction_enthalpy_at_298_K_kJ_mol": {"ωB97M-V": -61.8, "PW6B95-D3(BJ)": -72.0, "PBE0-D3(BJ)": -72.7, "r²SCAN-D4": -86.4, "range": "24.6 kJ/mol, 34% of their mean size", "signs": "agree"}, "of_which_zero_point_kJ_mol": -20.0, "reaction_entropy_at_298_K_J_mol_K": 31.7, "ωB97M-V_reaction_free_energy_at_1_bar_kJ_mol": {"100 °C": -73.5, "200 °C": -76.7, "300 °C": -79.9, "400 °C": -83.1}, "paths": [{"whole_spin": "doublet", "tries": 88, "path": "The lowest found. A lower one may exist.", "stages": [{"no_barrier": "On the potential the free reactants can fall together into the products' complex with no barrier. ωB97X-D3(BJ) single points at 20 places on that approach, from +9 to -65 kJ/mol over those molecules in their lowest spins, show none over 4 kJ/mol, though one between two of them wouldn't show, and that functional and basis tend to bind more than ωB97M-V does."}], "lowest_complexes_found": [{"what": "the reactants' complex", "enthalpy_over_the_free_reactants_at_298_K_kJ_mol": {"ωB97M-V": -156.5, "PW6B95-D3(BJ)": -152.8, "PBE0-D3(BJ)": -148.7, "r²SCAN-D4": -153.6, "range": "7.8 kJ/mol, 5% of their mean size", "signs": "agree"}, "entropy_at_298_K_J_mol_K": -121.1, "parting": ["C–H 1.10 Å, order 0.92"], "forming": ["Cl–H 2.79 Å, order 0.00"], "other_bonds_between_the_two": ["Rh–Cl 2.60 Å, order 0.70"], "charge_on_the_first_reactants_atoms_e": 0.43, "spin_on_them": 0.76}]}], "rates": {"no_saddle": "The methods enter only by the reaction's free energy, so their agreement says nothing of the rate's error.", "°C": [100, 200, 300, 400], "log10_rate_constant_cm3_per_molecule_and_s": {"hard spheres": [-9.4, -9.4, -9.3, -9.3]}, "ωB97M-V_log10_chance_per_collision": [0.0, 0.0, 0.0, 0.0], "ωB97M-V_limited_at_300_°C_by": "the reactants' meeting, so this is only a ceiling, and the need to line up can make the real rate far lower"}, "run_times": ["search over shapes, conformers and spins, with the learned potential OrbMol-v2, 3 runs (2 to 21 atoms): 10 to 160 s each on 4 vCPUs (AMD EPYC).", "ωB97X-D3(BJ) relaxations and vibrations, and single points in four functionals, in PySCF, 2 runs (20 to 21 atoms): 4,668 to 8,826 s each on 8 vCPUs (AMD EPYC).", "ωB97X-D3(BJ) relaxations and vibrations, and single points in four functionals, in PySCF, 2 runs (1 to 2 atoms): 4 to 8 s each on 4 vCPUs (AMD EPYC).", "search for a reaction's path, with the learned potential OrbMol-v2 (22 atoms): 508 s on 16 vCPUs (Intel Xeon).", "ωB97X-D3(BJ) single points along a path, in PySCF (22 atoms): 2,093 s on 16 vCPUs (AMD EPYC).", "ωB97X-D3(BJ) relaxation of a complex, its vibrations, and single points in four functionals, in PySCF (22 atoms): 4,901 s on 16 vCPUs (AMD EPYC)."]}